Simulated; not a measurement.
{"subject": "Diffusion of H along the Σ5 (001) twist boundary of Ir (fcc)", "series": ["Solutes and the host's own atoms diffusing along the Σ5 (001) twist boundary of Ir (fcc), in which the moving element changes", "Diffusion of H along grain boundaries of Ir (fcc), in which the boundary changes", "Diffusion of H along the Σ5 (001) twist boundary of metals, in which the host changes"], "method": "Plane-wave PAW r²SCAN, at a cutoff of 570 eV, with no spin–orbit coupling, zero-point energy, tunnelling or entropy. The periodic cell has 140 sites and one defect, 8.6 Å from its images. Its size is fixed, as are the atoms at its second boundary, 13.7 Å away. The perfect crystal's cell has 108 sites, and meshes that are about as dense. A learned potential proposed the defect's forms and the hops between them, some of several atoms at once, within about 4.5 Å of the boundary. An optimiser of ours then relaxed on r²SCAN's forces the forms that might be lowest, and the forms and saddles of the lowest routes, aiming at 0.03 eV/Å, on 5 k-points and with a Gaussian smearing of 0.25 eV. Those runs had no spin. Hops in which atoms pass from site to site in a ring round the cell were left out. Each relaxed hop was traced from end to end, in steps that move no atom by more than about 0.7 Å, so a short one may have no points but its ends and its top. No frequencies were calculated. Each energy is a single point on 28 k-points, with a search for lower electronic states, extrapolated from a smearing of 0.15 eV. There the program solves a few k-points and interpolates to the rest, and the search's trials take a coarser mesh. The other methods are such single points on r²SCAN's deciding structures, on 28 k-points, scaled to their own volume of Ir: PBEsol (480 eV, lengths × 0.9959) and RPBE (480 eV, lengths × 1.011). Lengths, charges and moments are r²SCAN's. A route is a chain of hops that carries H on without end, at least partly along the named direction, and its migration barrier is its highest point over that defect's lowest form. Each activation energy counts from the lowest state in its own cell, so where the boundary binds the mover it can have a higher one than the crystal and still carry more. An activation energy adds the cost of forming that defect from the lowest state of H in the same cell, with the host's atoms taken from or given to the perfect crystal. H was made to travel only as an interstitial.", "known_errors": "In random cases without a gap, a second search, twice as hard and on another potential, changed the easiest direction's value by 0.03 eV on average (2% of the mean value), and by over 0.1 eV in 4 of 32, and the other direction's by 0.02 eV on average (1% of the mean value), and by over 0.1 eV in 3 of 32. In tests, mostly of metals' grain boundaries, a new search in a cell of about twice the area changed the easiest direction's value by 0.15 eV on average (8% of the mean value), and by over 0.1 eV in 7 of 12, and the other direction's by 0.13 eV on average (6% of the mean value), and by over 0.1 eV in 3 of 11. One ordered boundary or interface at 0 K isn't a real one, which is more disordered and has many routes.", "lab_check": "This sort missed its lab check, of activation energies in metals. Differences between guests in one metal were off by 0.41 eV, or 148% of their measured size. Differences between metals' self-diffusion were off by 0.50 eV, or 54% of their measured size. Most guests' measurements are of the triple product, which includes segregation, and were compared with the route's top over the guest in the perfect crystal. The median of three of our higher-energy boundaries stood for a polycrystal. Each was taken in its easiest direction, though a real polycrystal needs the harder ones too.", "clean_boundary": {"method": "r²SCAN", "crystal": "fcc", "sigma": 5, "disorientation_deg": 36.87, "energy_J_m2": 1.34, "excess_volume_A": 0.26, "work_of_separation_J_m2": 4.97, "roomiest_hole_radius_A": 2.02, "roomiest_hole_radius_in_the_bulk_A": 1.92, "repeat_in_coincidence_cells": 1, "found_by": "A search of 1,067 trials on interatomic potentials, ranked by the learned PET-MAD, varied the grains' slide, the boundary's number of atoms and its repeat, at the crystal's composition. r²SCAN relaxed the lowest candidates, and this is the lowest of those that ended soundly, or the simplest that ties with it."}, "in_the_perfect_crystal": [{"defect": "H on a site", "searched": {"PET-MAD": {"starts": 5, "forms": 1}, "r²SCAN": {"forms": 1}}, "forms": [{"form": "A", "H": {"neighbours_A": {"Ir": [1.84, 1.84, 1.84]}, "next_atom_beyond_those_A": 2.98, "Voronoi_volume_A3": 12.5, "from_the_nearest_Ir_site_A": 1.27, "Bader_charge_e": -0.08}, "over_the_lowest_form_eV": {"r²SCAN": 0.0}}], "lowest_form_over_the_lowest_state_of_H_here_eV": {"r²SCAN": 0.68, "PBEsol": 0.99, "RPBE": 0.7}}, {"defect": "H as an interstitial", "searched": {"PET-MAD": {"starts": 23, "forms": 2, "paths": 8}, "r²SCAN": {"forms": 2, "paths": 1}}, "forms": [{"form": "A", "H": {"neighbours_A": {"Ir": [1.95, 1.96, 1.96, 1.98, 1.98, 1.98]}, "next_atom_beyond_those_A": 3.32, "Voronoi_volume_A3": 7.6, "Bader_charge_e": -0.02}, "over_the_lowest_form_eV": {"r²SCAN": 0.0}}, {"form": "B", "H": {"neighbours_A": {"Ir": [1.77, 1.77, 1.77, 1.77]}, "next_atom_beyond_those_A": 3.19, "Voronoi_volume_A3": 8.7, "Bader_charge_e": -0.19}, "over_the_lowest_form_eV": {"r²SCAN": 0.16}}], "lowest_form_over_the_lowest_state_of_H_here_eV": {"r²SCAN": 0.0, "PBEsol": 0.0, "RPBE": 0.0}, "main_hops": [{"hop": 1, "between_forms": ["A", "B"], "atoms_that_move_A": [["H", 1.65]], "H_at_the_top": {"neighbours_A": {"Ir": [1.69, 1.7, 1.7]}, "next_atom_beyond_those_A": 2.22, "Voronoi_volume_A3": 8.5, "Bader_charge_e": -0.14}, "top_over_its_two_ends_eV": {"r²SCAN": [0.3, 0.14]}, "top_over_the_lowest_form_eV": {"r²SCAN": 0.3}}], "lowest_route_in_any_direction": {"hops_in_a_repeat": 2, "repeat_A": 2.72, "highest_hop": 1, "migration_barrier_eV": {"r²SCAN": 0.3, "PBEsol": 0.43, "RPBE": 0.31}}}], "at_the_boundary": [{"defect": "H on a site", "searched": {"PET-MAD": {"starts": 36, "forms": 21}, "r²SCAN": {"forms": 7}}, "forms": [{"form": "A", "H": {"height_A": 0.11, "neighbours_A": {"Ir": [1.74, 1.76]}, "next_atom_beyond_those_A": 2.57, "Voronoi_volume_A3": 14.1, "from_the_nearest_Ir_site_A": 1.15, "Bader_charge_e": -0.09}, "over_the_lowest_form_eV": {"r²SCAN": 0.0}}], "lowest_form_over_the_lowest_state_of_H_here_eV": {"r²SCAN": 0.78, "PBEsol": 0.97, "RPBE": 0.72}}, {"defect": "H as an interstitial", "searched": {"PET-MAD": {"starts": 136, "forms": 72, "paths": 546}, "r²SCAN": {"forms": 11, "paths": 9, "further_tops_looked_at": 33}}, "forms": [{"form": "A", "H": {"height_A": 0.0, "neighbours_A": {"Ir": [1.85, 1.86, 1.86, 1.86]}, "next_atom_beyond_those_A": 3.16, "Voronoi_volume_A3": 10.3, "Bader_charge_e": -0.11}, "over_the_lowest_form_eV": {"r²SCAN": 0.0}}, {"form": "B", "H": {"height_A": 0.01, "neighbours_A": {"Ir": [1.85, 1.85, 1.86, 1.86]}, "next_atom_beyond_those_A": 3.15, "Voronoi_volume_A3": 10.3, "Bader_charge_e": -0.11}, "over_the_lowest_form_eV": {"r²SCAN": 0.0}}, {"form": "C", "H": {"height_A": 0.02, "neighbours_A": {"Ir": [1.8, 1.84, 1.86, 2.13]}, "next_atom_beyond_those_A": 2.53, "Voronoi_volume_A3": 9.4, "Bader_charge_e": -0.09}, "over_the_lowest_form_eV": {"r²SCAN": 0.16}}, {"form": "D", "H": {"height_A": 0.01, "neighbours_A": {"Ir": [1.8, 1.84, 1.85, 2.15]}, "next_atom_beyond_those_A": 2.52, "Voronoi_volume_A3": 9.4, "Bader_charge_e": -0.08}, "over_the_lowest_form_eV": {"r²SCAN": 0.16}}, {"form": "E", "H": {"height_A": 0.01, "neighbours_A": {"Ir": [1.81, 1.84, 1.85, 2.16]}, "next_atom_beyond_those_A": 2.52, "Voronoi_volume_A3": 9.4, "Bader_charge_e": -0.09}, "over_the_lowest_form_eV": {"r²SCAN": 0.16}}, {"form": "F", "H": {"height_A": 0.02, "neighbours_A": {"Ir": [1.8, 1.84, 1.86, 2.14]}, "next_atom_beyond_those_A": 2.52, "Voronoi_volume_A3": 9.4, "Bader_charge_e": -0.08}, "over_the_lowest_form_eV": {"r²SCAN": 0.17}}], "lowest_form_over_the_lowest_state_of_H_here_eV": {"r²SCAN": 0.0, "PBEsol": 0.0, "RPBE": 0.0}, "main_hops": [{"hop": 1, "between_forms": ["A", "D"], "atoms_that_move_A": [["H", 1.84]], "H_at_the_top": {"height_A": 0.39, "neighbours_A": {"Ir": [1.79, 1.82, 2.08, 2.11]}, "next_atom_beyond_those_A": 2.45, "Voronoi_volume_A3": 9.3, "Bader_charge_e": -0.03}, "top_over_its_two_ends_eV": {"r²SCAN": [0.26, 0.1]}, "top_over_the_lowest_form_eV": {"r²SCAN": 0.26}}, {"hop": 2, "between_forms": ["B", "C"], "atoms_that_move_A": [["H", 1.86]], "H_at_the_top": {"height_A": 0.4, "neighbours_A": {"Ir": [1.79, 1.83, 2.06, 2.12]}, "next_atom_beyond_those_A": 2.44, "Voronoi_volume_A3": 9.2, "Bader_charge_e": -0.04}, "top_over_its_two_ends_eV": {"r²SCAN": [0.26, 0.1]}, "top_over_the_lowest_form_eV": {"r²SCAN": 0.26}}, {"hop": 3, "between_forms": ["A", "E"], "atoms_that_move_A": [["H", 1.83]], "H_at_the_top": {"height_A": 0.39, "neighbours_A": {"Ir": [1.79, 1.82, 2.08, 2.11]}, "next_atom_beyond_those_A": 2.45, "Voronoi_volume_A3": 9.3, "Bader_charge_e": -0.04}, "top_over_its_two_ends_eV": {"r²SCAN": [0.26, 0.1]}, "top_over_the_lowest_form_eV": {"r²SCAN": 0.26}}, {"hop": 4, "between_forms": ["B", "F"], "atoms_that_move_A": [["H", 1.83]], "H_at_the_top": {"height_A": 0.41, "neighbours_A": {"Ir": [1.78, 1.85, 2.06, 2.11]}, "next_atom_beyond_those_A": 2.44, "Voronoi_volume_A3": 9.2, "Bader_charge_e": -0.03}, "top_over_its_two_ends_eV": {"r²SCAN": [0.26, 0.09]}, "top_over_the_lowest_form_eV": {"r²SCAN": 0.26}}, {"hop": 5, "between_forms": ["D", "E"], "atoms_that_move_A": [["H", 2.99]], "H_at_the_top": {"height_A": 0.67, "neighbours_A": {"Ir": [1.73, 1.82, 1.84]}, "next_atom_beyond_those_A": 2.21, "Voronoi_volume_A3": 8.5, "Bader_charge_e": -0.09}, "top_over_its_two_ends_eV": {"r²SCAN": [0.31, 0.31]}, "top_over_the_lowest_form_eV": {"r²SCAN": 0.48}}, {"hop": 6, "between_forms": ["F", "C"], "atoms_that_move_A": [["H", 2.99]], "H_at_the_top": {"height_A": 0.71, "neighbours_A": {"Ir": [1.74, 1.87, 2.0, 2.01, 2.14]}, "next_atom_beyond_those_A": 2.36, "Voronoi_volume_A3": 8.2, "Bader_charge_e": -0.08}, "top_over_its_two_ends_eV": {"r²SCAN": [0.31, 0.32]}, "top_over_the_lowest_form_eV": {"r²SCAN": 0.48}}], "lowest_route_along_[310]": {"hops_in_a_repeat": 3, "repeat_A": {"[310]": 6.08, "[-130]": 0.0}, "highest_hop": 5, "migration_barrier_eV": {"r²SCAN": 0.48, "PBEsol": 0.42, "RPBE": 0.4}}, "lowest_route_along_[-130]": {"hops_in_a_repeat": 3, "repeat_A": {"[310]": 0.0, "[-130]": 6.08}, "highest_hop": 6, "migration_barrier_eV": {"r²SCAN": 0.48, "PBEsol": 0.41, "RPBE": 0.4}}}], "result": {"in the perfect crystal": {"carried_in_r²SCAN_by": "H as an interstitial", "activation_energy_eV": {"r²SCAN": 0.3, "PBEsol": 0.43, "RPBE": 0.31}}, "along [310]": {"carried_in_r²SCAN_by": "H as an interstitial", "activation_energy_eV": {"r²SCAN": 0.48, "PBEsol": 0.42, "RPBE": 0.4}}, "along [-130]": {"carried_in_r²SCAN_by": "H as an interstitial", "activation_energy_eV": {"r²SCAN": 0.48, "PBEsol": 0.41, "RPBE": 0.4}}, "segregation_energy_eV_negative_if_bound": {"r²SCAN": -0.73, "PBEsol": -0.63, "RPBE": -0.63}, "easiest_top_over_the_lowest_state_in_the_perfect_crystal_eV": {"r²SCAN": -0.25, "PBEsol": -0.22, "RPBE": -0.23}, "easiest_direction_less_the_perfect_crystal_eV": {"r²SCAN": 0.17, "PBEsol": -0.02, "RPBE": 0.09}, "agreement": "In r²SCAN and RPBE the activation energy is higher along the boundary. In PBEsol the difference is within 0.05 eV of zero. They span 0.19 eV, or 112% of the largest.", "with_the_segregation_energy_counted": {"about": "That difference plus the segregation energy is the change in the activation energy of the flux of H, while it's dilute and in equilibrium with the perfect crystal. A strongly bound one soon fills its sites, and then gains less.", "easiest_direction_less_the_perfect_crystal_eV": {"r²SCAN": -0.56, "PBEsol": -0.65, "RPBE": -0.54}, "agreement": "The methods agree on the sign. In r²SCAN, PBEsol and RPBE that flux has a lower activation energy along the boundary. They span 0.11 eV, or 17% of the largest."}, "log10_rates": {"about": "The common logarithm of (kT/h) exp(−E/kT), per second, with that activation energy as E. The prefactor is assumed, and entropies and correlation are left out, so it may be off by a few powers of ten.", "at_100_C": {"easiest direction": {"r²SCAN": 6.4, "PBEsol": 7.4, "RPBE": 7.5, "spread": 1.1}, "perfect crystal": {"r²SCAN": 8.8, "PBEsol": 7.1, "RPBE": 8.7, "spread": 1.7}}, "at_400_C": {"easiest direction": {"r²SCAN": 9.6, "PBEsol": 10.1, "RPBE": 10.2, "spread": 0.6}, "perfect crystal": {"r²SCAN": 10.9, "PBEsol": 9.9, "RPBE": 10.8, "spread": 1.0}}}}, "structures": {"of": "H as an interstitial, at the boundary, relaxed in r²SCAN", "cell_A": [[6.0794, 6.0794, 0.0], [-6.0794, 6.0794, 0.0], [-1.2228, -2.4329, 27.4378]], "boundary_at_z_A": 13.72, "symbols": "Ir Ir Ir Ir Ir Ir Ir Ir Ir Ir Ir Ir Ir Ir Ir Ir Ir Ir Ir Ir Ir Ir Ir Ir Ir Ir Ir Ir Ir Ir Ir Ir Ir Ir Ir Ir Ir Ir Ir Ir Ir Ir Ir Ir Ir Ir Ir Ir Ir Ir Ir Ir Ir Ir Ir Ir Ir Ir Ir Ir Ir Ir Ir Ir Ir Ir Ir Ir Ir Ir Ir Ir Ir Ir Ir Ir Ir Ir Ir Ir Ir Ir Ir Ir Ir Ir Ir Ir Ir Ir Ir Ir Ir Ir Ir Ir Ir Ir Ir Ir Ir Ir Ir Ir Ir Ir Ir Ir Ir Ir Ir Ir Ir Ir Ir Ir Ir Ir Ir Ir Ir Ir Ir Ir Ir Ir Ir Ir Ir Ir Ir Ir Ir Ir Ir Ir Ir Ir Ir Ir H", "lowest_form_A": [[-0.0, 0.0, 0.86], [2.44, 1.23, 1.17], [3.64, 4.85, 1.17], [4.85, 2.44, 1.17], [1.23, 3.64, 1.17], [4.26, -0.62, 26.27], [-0.62, 1.84, 26.27], [0.59, -1.84, 26.27], [3.05, 3.05, 26.27], [1.82, 0.61, 26.57], [-0.0, 6.08, 0.86], [2.44, 7.31, 1.17], [3.64, 10.93, 1.17], [4.85, 8.52, 1.17], [1.23, 9.71, 1.17], [4.26, 5.46, 26.27], [-0.62, 7.92, 26.27], [0.59, 4.24, 26.27], [3.05, 9.13, 26.27], [1.82, 6.69, 26.57], [0.61, 1.81, 3.0], [5.48, 4.27, 3.0], [1.81, 5.47, 3.0], [4.27, 0.61, 3.0], [3.04, 3.04, 3.04], [1.21, 3.65, 4.93], [2.44, 1.2, 4.93], [3.65, 4.88, 4.93], [4.88, 2.44, 4.94], [0.0, 0.0, 4.94], [5.46, 4.26, 6.86], [0.62, 1.82, 6.85], [3.04, 3.04, 6.86], [1.82, 5.46, 6.86], [4.26, 0.62, 6.86], [0.0, 0.0, 8.78], [1.2, 3.64, 8.78], [4.88, 2.44, 8.78], [3.65, 4.88, 8.78], [2.44, 1.21, 8.77], [3.03, 3.04, 10.67], [1.82, -0.6, 10.7], [5.47, 4.27, 10.71], [0.61, 1.81, 10.72], [4.26, 0.6, 10.7], [4.81, 2.42, 12.52], [2.45, 1.23, 12.55], [3.63, 4.84, 12.55], [1.23, 3.64, 12.55], [0.0, 0.0, 12.86], [3.03, 3.04, 14.59], [1.8, 0.6, 14.89], [0.59, 4.27, 14.89], [-0.6, 1.81, 14.89], [4.26, -0.6, 14.89], [4.84, 3.65, 16.73], [1.22, 2.43, 16.72], [3.63, 1.22, 16.74], [2.44, -1.22, 16.74], [-0.0, 0.01, 16.77], [3.03, 3.04, 18.66], [4.24, -0.6, 18.67], [0.6, 4.24, 18.66], [-0.61, 1.83, 18.66], [1.83, 0.6, 18.68], [4.86, 3.66, 20.58], [2.43, -1.22, 20.59], [3.65, 1.23, 20.59], [1.2, 2.42, 20.59], [-0.0, -0.01, 20.59], [3.02, 3.04, 22.5], [-0.62, 1.81, 22.51], [0.62, -1.83, 22.51], [4.25, -0.6, 22.51], [1.82, 0.61, 22.51], [4.86, 3.64, 24.4], [2.43, -1.21, 24.44], [3.63, 1.22, 24.44], [1.22, 2.42, 24.44], [0.01, 0.0, 24.45], [0.61, 7.89, 3.0], [5.48, 10.35, 3.0], [1.81, 11.55, 3.0], [4.27, 6.69, 3.0], [3.04, 9.12, 3.04], [1.2, 9.72, 4.93], [2.44, 7.28, 4.93], [3.65, 10.95, 4.93], [4.88, 8.51, 4.93], [0.0, 6.08, 4.94], [5.46, 10.34, 6.86], [0.62, 7.9, 6.86], [3.04, 9.12, 6.86], [1.82, 11.54, 6.86], [4.26, 6.7, 6.86], [0.0, 6.08, 8.78], [1.21, 9.72, 8.78], [4.88, 8.51, 8.78], [3.65, 10.95, 8.77], [2.44, 7.28, 8.78], [3.05, 9.12, 10.67], [1.81, 5.47, 10.72], [5.48, 10.35, 10.72], [0.61, 7.89, 10.71], [4.27, 6.68, 10.72], [4.85, 8.52, 12.55], [2.45, 7.31, 12.55], [3.64, 10.93, 12.55], [1.27, 9.74, 12.52], [0.01, 6.07, 12.86], [3.04, 9.12, 14.59], [1.8, 6.67, 14.89], [0.62, 10.39, 14.92], [-0.63, 7.85, 14.92], [4.27, 5.49, 14.89], [4.85, 9.72, 16.72], [1.23, 8.51, 16.73], [3.64, 7.3, 16.72], [2.43, 4.85, 16.72], [-0.0, 6.07, 16.77], [3.04, 9.12, 18.66], [4.24, 5.48, 18.66], [0.6, 10.32, 18.66], [-0.61, 7.91, 18.66], [1.83, 6.68, 18.67], [4.86, 9.74, 20.58], [2.43, 4.86, 20.58], [3.65, 7.3, 20.58], [1.21, 8.5, 20.59], [-0.0, 6.07, 20.59], [3.02, 9.12, 22.5], [-0.61, 7.89, 22.51], [0.62, 4.25, 22.51], [4.25, 5.48, 22.51], [1.82, 6.69, 22.51], [4.86, 9.72, 24.4], [2.43, 4.87, 24.44], [3.63, 7.3, 24.44], [1.22, 8.5, 24.44], [0.01, 6.08, 24.45], [6.08, 3.04, 13.72]], "top_of_the_easiest_route_A": [[-0.0, 0.0, 0.86], [2.44, 1.23, 1.17], [3.64, 4.85, 1.17], [4.85, 2.44, 1.17], [1.23, 3.64, 1.17], [4.26, -0.62, 26.27], [-0.62, 1.84, 26.27], [0.59, -1.84, 26.27], [3.05, 3.05, 26.27], [1.82, 0.61, 26.57], [-0.0, 6.08, 0.86], [2.44, 7.31, 1.17], [3.64, 10.93, 1.17], [4.85, 8.52, 1.17], [1.23, 9.71, 1.17], [4.26, 5.46, 26.27], [-0.62, 7.92, 26.27], [0.59, 4.24, 26.27], [3.05, 9.13, 26.27], [1.82, 6.69, 26.57], [0.61, 1.81, 3.0], [5.48, 4.27, 3.0], [1.81, 5.47, 3.0], [4.27, 0.61, 3.0], [3.04, 3.04, 3.04], [1.21, 3.65, 4.93], [2.44, 1.21, 4.93], [3.65, 4.88, 4.93], [4.88, 2.44, 4.93], [0.0, 0.0, 4.94], [5.46, 4.26, 6.86], [0.63, 1.82, 6.86], [3.04, 3.04, 6.86], [1.82, 5.46, 6.86], [4.26, 0.62, 6.86], [0.01, 0.0, 8.77], [1.21, 3.65, 8.78], [4.88, 2.44, 8.78], [3.65, 4.88, 8.78], [2.44, 1.21, 8.78], [3.05, 3.04, 10.67], [1.82, -0.6, 10.71], [5.49, 4.28, 10.71], [0.61, 1.81, 10.72], [4.28, 0.6, 10.71], [4.91, 2.42, 12.54], [2.44, 1.21, 12.55], [3.65, 4.91, 12.54], [1.21, 3.64, 12.55], [0.01, 0.0, 12.87], [3.0, 3.02, 14.74], [1.79, 0.58, 14.89], [0.57, 4.27, 14.89], [-0.61, 1.81, 14.9], [4.26, -0.6, 14.89], [4.85, 3.64, 16.72], [1.21, 2.43, 16.73], [3.64, 1.22, 16.73], [2.42, -1.23, 16.73], [-0.01, -0.0, 16.77], [3.03, 3.04, 18.66], [4.23, -0.61, 18.66], [0.6, 4.24, 18.66], [-0.62, 1.83, 18.67], [1.82, 0.6, 18.67], [4.85, 3.65, 20.58], [2.43, -1.22, 20.59], [3.65, 1.22, 20.59], [1.2, 2.42, 20.59], [-0.01, -0.01, 20.59], [3.02, 3.04, 22.5], [-0.62, 1.81, 22.51], [0.61, -1.83, 22.51], [4.25, -0.6, 22.51], [1.82, 0.61, 22.51], [4.86, 3.64, 24.4], [2.43, -1.21, 24.44], [3.63, 1.21, 24.44], [1.21, 2.42, 24.44], [0.01, 0.0, 24.45], [0.61, 7.89, 3.0], [5.48, 10.35, 3.0], [1.81, 11.55, 3.0], [4.27, 6.69, 3.0], [3.04, 9.12, 3.04], [1.21, 9.72, 4.93], [2.44, 7.28, 4.93], [3.65, 10.96, 4.93], [4.88, 8.52, 4.93], [0.0, 6.08, 4.94], [5.46, 10.34, 6.86], [0.63, 7.9, 6.85], [3.04, 9.12, 6.86], [1.82, 11.54, 6.86], [4.27, 6.7, 6.85], [0.01, 6.08, 8.77], [1.21, 9.73, 8.78], [4.88, 8.52, 8.78], [3.65, 10.95, 8.78], [2.44, 7.29, 8.78], [3.05, 9.12, 10.68], [1.81, 5.48, 10.71], [5.48, 10.35, 10.72], [0.62, 7.9, 10.7], [4.27, 6.69, 10.71], [4.86, 8.52, 12.55], [2.45, 7.32, 12.55], [3.64, 10.93, 12.55], [1.24, 9.72, 12.55], [0.01, 6.07, 12.87], [3.03, 9.12, 14.58], [1.8, 6.68, 14.89], [0.58, 10.34, 14.89], [-0.59, 7.87, 14.9], [4.27, 5.5, 14.89], [4.84, 9.72, 16.72], [1.22, 8.51, 16.73], [3.63, 7.3, 16.73], [2.42, 4.86, 16.73], [-0.01, 6.08, 16.77], [3.03, 9.12, 18.66], [4.23, 5.47, 18.66], [0.6, 10.32, 18.66], [-0.62, 7.91, 18.66], [1.82, 6.68, 18.67], [4.86, 9.73, 20.58], [2.42, 4.86, 20.59], [3.64, 7.3, 20.59], [1.2, 8.5, 20.59], [-0.01, 6.07, 20.59], [3.02, 9.12, 22.5], [-0.62, 7.89, 22.51], [0.61, 4.25, 22.51], [4.25, 5.48, 22.51], [1.82, 6.69, 22.51], [4.86, 9.72, 24.4], [2.43, 4.87, 24.44], [3.63, 7.29, 24.44], [1.21, 8.5, 24.44], [0.01, 6.08, 24.45], [3.34, 3.16, 13.05]]}, "run_times": ["search for forms and paths on the learned potential PET-MAD, 19 runs (108 to 141 atoms): 2 to 686 s each on 8 vCPUs (AMD EPYC, Intel Xeon).", "search for forms and paths on the learned potential PET-MAD (141 atoms): 3,016 s on 16 vCPUs (AMD EPYC).", "r²SCAN relaxations of forms, paths and saddles in the DFT code, 36 runs (140 to 141 atoms): 123 to 4,956 s each on 16 vCPUs (AMD EPYC, Intel Xeon, Intel Xeon 6975P-C).", "r²SCAN single point, with a search for lower electronic states, in the DFT code, 5 runs (108 to 140 atoms): 322 to 4,267 s each on 16 vCPUs (AMD EPYC, Intel Xeon).", "PBEsol stresses of the perfect crystal, for its lattice, in the DFT code (1 atoms): 5 s on 16 vCPUs (AMD EPYC).", "PBEsol single point, with a search for lower electronic states, in the DFT code, 7 runs (108 to 141 atoms): 21 to 32 s each on one H100.", "RPBE stresses of the perfect crystal, for its lattice, in the DFT code (1 atoms): 5 s on 16 vCPUs (AMD EPYC).", "RPBE single point, with a search for lower electronic states, in the DFT code, 6 runs (108 to 141 atoms): 25 to 36 s each on one H100.", "r²SCAN single point, with a search for lower electronic states, in the DFT code, 12 runs (141 atoms): 55 to 57 s each on one H100.", "r²SCAN single point, with a search for lower electronic states, in the DFT code, 2 runs (108 to 140 atoms): 49 to 59 s each on one H200.", "PBEsol single point, with a search for lower electronic states, in the DFT code, 2 runs (109 to 140 atoms): 153 to 599 s each on 16 vCPUs (Intel Xeon, Intel Xeon 6975P-C).", "RPBE single point, with a search for lower electronic states, in the DFT code, 3 runs (109 to 140 atoms): 150 to 738 s each on 16 vCPUs (Intel Xeon, Intel Xeon 6975P-C).", "r²SCAN relaxations of forms, paths and saddles in the DFT code, 4 runs (108 to 109 atoms): 270 to 556 s each on 8 vCPUs (AMD EPYC, Intel Xeon).", "PBEsol single point, with a search for lower electronic states, in the DFT code (108 atoms): 20 s on one H200.", "RPBE single point, with a search for lower electronic states, in the DFT code (108 atoms): 27 s on one H200."]}